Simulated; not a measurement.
{"series": "Solutes and the host's own atoms diffusing along the Σ9 (221)[1-10] symmetric tilt boundary of Rh (fcc)", "what_changes": "the moving element", "about": "These values are gathered from the members' own records, and the series may have further members that aren't given here. A pair of members is compared in the methods that have both. The methods disagree on it if two put it in opposite orders, each by more than any stated margin, and it's otherwise too close to tell if one is within that margin. Signs are counted likewise. A percentage is null where the mean size is within the margin. Agreement between methods doesn't show that they're right.", "quantities": [{"quantity": "activation energy in the easiest direction, in eV", "methods_and_checks": [{"for": ["H", "B", "C", "N", "O", "F", "Mg", "Al", "Si", "P", "S", "Cl", "Ti", "Ni", "Cu", "Zn", "Mo", "Ru", "Rh's own atoms", "Ag", "Sn", "Ta", "W"], "about": "r²SCAN forms and saddles in the DFT code, from a learned potential's search, with the other methods as single points on those structures, scaled to their own lattices. They're at 0 K, with one defect in a small periodic cell. Each activation energy counts from the lowest state in its own cell, so a boundary that binds the mover can have a higher one than the crystal and still carry more. H, B, C, N and O were made to travel only as interstitials. This sort missed its lab check, of activation energies in metals. Differences between guests in one metal were off by 0.41 eV, or 148% of their measured size. Differences between metals' self-diffusion were off by 0.50 eV, or 54% of their measured size. Most guests' measurements are of the triple product, which includes segregation, and were compared with the route's top over the guest in the perfect crystal. The median of three of our higher-energy boundaries stood for a polycrystal. Each was taken in its easiest direction, though a real polycrystal needs the harder ones too."}, {"for": ["Mn", "Co"], "about": "r²SCAN forms and saddles in the DFT code, from a learned potential's search, with the other methods as single points on those structures, scaled to their own lattices. They're at 0 K, with one defect in a small periodic cell. Each activation energy counts from the lowest state in its own cell, so a boundary that binds the mover can have a higher one than the crystal and still carry more. H, B, C, N and O were made to travel only as interstitials. This sort missed its lab check, of activation energies in metals. Differences between guests in one metal were off by 0.41 eV, or 148% of their measured size. Differences between metals' self-diffusion were off by 0.50 eV, or 54% of their measured size. Most guests' measurements are of the triple product, which includes segregation, and were compared with the route's top over the guest in the perfect crystal. The median of three of our higher-energy boundaries stood for a polycrystal. Each was taken in its easiest direction, though a real polycrystal needs the harder ones too."}], "members": [{"member": "H", "r²SCAN": 0.11, "PBEsol": 0.11, "RPBE": 0.09}, {"member": "B", "r²SCAN": 0.37, "PBEsol": 0.43, "RPBE": 0.34}, {"member": "C", "r²SCAN": 0.47, "PBEsol": 0.44, "RPBE": 0.46}, {"member": "N", "r²SCAN": 0.67, "PBEsol": 0.65, "RPBE": 0.62}, {"member": "O", "r²SCAN": 0.19, "PBEsol": 0.18, "RPBE": 0.17}, {"member": "F", "r²SCAN": 0.53, "PBEsol": 0.48, "RPBE": 0.56}, {"member": "Mg", "r²SCAN": 2.05, "PBEsol": 2.14, "RPBE": 1.83}, {"member": "Al", "r²SCAN": 1.69, "PBEsol": 1.79, "RPBE": 1.54}, {"member": "Si", "r²SCAN": 0.87, "PBEsol": 1.02, "RPBE": 0.76}, {"member": "P", "r²SCAN": 0.77, "PBEsol": 0.8, "RPBE": 0.69}, {"member": "S", "r²SCAN": 0.75, "PBEsol": 0.77, "RPBE": 0.66}, {"member": "Cl", "r²SCAN": 1.24, "PBEsol": 1.13, "RPBE": 1.15}, {"member": "Ti", "r²SCAN": 2.28, "PBEsol": 2.37, "RPBE": 2.05}, {"member": "Mn", "r²SCAN": 2.14, "PBEsol": 1.93, "RPBE": 1.79}, {"member": "Co", "r²SCAN": 1.76, "PBEsol": 1.93, "RPBE": 1.67}, {"member": "Ni", "r²SCAN": 1.7, "PBEsol": 1.89, "RPBE": 1.64}, {"member": "Cu", "r²SCAN": 1.87, "PBEsol": 1.98, "RPBE": 1.77}, {"member": "Zn", "r²SCAN": 1.94, "PBEsol": 2.06, "RPBE": 1.86}, {"member": "Mo", "r²SCAN": 2.5, "PBEsol": 2.66, "RPBE": 2.31}, {"member": "Ru", "r²SCAN": 2.45, "PBEsol": 2.63, "RPBE": 2.26}, {"member": "Rh's own atoms", "r²SCAN": 2.19, "PBEsol": 2.35, "RPBE": 1.99}, {"member": "Ag", "r²SCAN": 2.18, "PBEsol": 2.35, "RPBE": 1.98}, {"member": "Sn", "r²SCAN": 2.04, "PBEsol": 2.18, "RPBE": 1.84}, {"member": "Ta", "r²SCAN": 2.65, "PBEsol": 2.73, "RPBE": 2.45}, {"member": "W", "r²SCAN": 2.56, "PBEsol": 2.7, "RPBE": 2.36}], "agreement": {"margin": 0.05, "PBEsol against r²SCAN": {"on_each_member's_sign": {"agree": 25, "disagree": 0}, "on_each_pair's_order": {"agree": 278, "disagree": 3, "too_close_to_tell": 19}, "mean_difference": 0.0692, "mean_absolute_difference_as_percent_of_the_mean_size": 6.8, "mean_absolute_difference_in_changes_between_members_as_percent_of_their_mean_size": 11.7}, "RPBE against r²SCAN": {"on_each_member's_sign": {"agree": 25, "disagree": 0}, "on_each_pair's_order": {"agree": 284, "disagree": 1, "too_close_to_tell": 15}, "mean_difference": -0.125, "mean_absolute_difference_as_percent_of_the_mean_size": 8.4, "mean_absolute_difference_in_changes_between_members_as_percent_of_their_mean_size": 10.7}}}, {"quantity": "segregation energy of the lowest state, in eV (negative where it's bound)", "methods_and_checks": [{"for": ["H", "B", "C", "N", "O", "F", "Mg", "Al", "Si", "P", "S", "Cl", "Ti", "Ni", "Cu", "Zn", "Mo", "Ru", "Ag", "Sn", "Ta", "W"], "about": "r²SCAN forms and saddles in the DFT code, from a learned potential's search, with the other methods as single points on those structures, scaled to their own lattices. They're at 0 K, with one defect in a small periodic cell. Each activation energy counts from the lowest state in its own cell, so a boundary that binds the mover can have a higher one than the crystal and still carry more. H, B, C, N and O were made to travel only as interstitials. This sort missed its lab check, of activation energies in metals. Differences between guests in one metal were off by 0.41 eV, or 148% of their measured size. Differences between metals' self-diffusion were off by 0.50 eV, or 54% of their measured size. Most guests' measurements are of the triple product, which includes segregation, and were compared with the route's top over the guest in the perfect crystal. The median of three of our higher-energy boundaries stood for a polycrystal. Each was taken in its easiest direction, though a real polycrystal needs the harder ones too."}, {"for": ["Mn", "Co"], "about": "r²SCAN forms and saddles in the DFT code, from a learned potential's search, with the other methods as single points on those structures, scaled to their own lattices. They're at 0 K, with one defect in a small periodic cell. Each activation energy counts from the lowest state in its own cell, so a boundary that binds the mover can have a higher one than the crystal and still carry more. H, B, C, N and O were made to travel only as interstitials. This sort missed its lab check, of activation energies in metals. Differences between guests in one metal were off by 0.41 eV, or 148% of their measured size. Differences between metals' self-diffusion were off by 0.50 eV, or 54% of their measured size. Most guests' measurements are of the triple product, which includes segregation, and were compared with the route's top over the guest in the perfect crystal. The median of three of our higher-energy boundaries stood for a polycrystal. Each was taken in its easiest direction, though a real polycrystal needs the harder ones too."}], "members": [{"member": "H", "r²SCAN": -0.34, "PBEsol": -0.34, "RPBE": -0.27}, {"member": "B", "r²SCAN": -1.08, "PBEsol": -1.26, "RPBE": -0.91}, {"member": "C", "r²SCAN": -0.65, "PBEsol": -0.65, "RPBE": -0.49}, {"member": "N", "r²SCAN": -1.09, "PBEsol": -1.09, "RPBE": -0.94}, {"member": "O", "r²SCAN": -0.98, "PBEsol": -1.23, "RPBE": -0.96}, {"member": "F", "r²SCAN": -1.23, "PBEsol": -1.27, "RPBE": -1.14}, {"member": "Mg", "r²SCAN": -0.18, "PBEsol": -0.17, "RPBE": -0.16}, {"member": "Al", "r²SCAN": -0.09, "PBEsol": -0.08, "RPBE": -0.07}, {"member": "Si", "r²SCAN": -0.55, "PBEsol": -0.56, "RPBE": -0.54}, {"member": "P", "r²SCAN": -1.75, "PBEsol": -1.64, "RPBE": -1.68}, {"member": "S", "r²SCAN": -1.64, "PBEsol": -1.7, "RPBE": -1.48}, {"member": "Cl", "r²SCAN": -1.22, "PBEsol": -1.2, "RPBE": -1.11}, {"member": "Ti", "r²SCAN": -0.18, "PBEsol": -0.18, "RPBE": -0.16}, {"member": "Mn", "r²SCAN": -0.12, "PBEsol": -0.06, "RPBE": -0.08}, {"member": "Co", "r²SCAN": -0.09, "PBEsol": -0.17, "RPBE": -0.11}, {"member": "Ni", "r²SCAN": -0.1, "PBEsol": -0.18, "RPBE": -0.13}, {"member": "Cu", "r²SCAN": -0.13, "PBEsol": -0.14, "RPBE": -0.11}, {"member": "Zn", "r²SCAN": -0.1, "PBEsol": -0.12, "RPBE": -0.11}, {"member": "Mo", "r²SCAN": -0.17, "PBEsol": -0.17, "RPBE": -0.15}, {"member": "Ru", "note": "For Ru in place of Rh, with one Rh vacancy, in the perfect crystal: the final single point at its highest point in any direction is magnetic, which lowers it by 0.15 eV in r²SCAN, and it wasn't relaxed in that state.", "r²SCAN": -0.05, "PBEsol": -0.05, "RPBE": -0.04}, {"member": "Ag", "r²SCAN": -0.34, "PBEsol": -0.33, "RPBE": -0.32}, {"member": "Sn", "r²SCAN": -0.25, "PBEsol": -0.29, "RPBE": -0.24}, {"member": "Ta", "r²SCAN": -0.21, "PBEsol": -0.22, "RPBE": -0.19}, {"member": "W", "r²SCAN": -0.17, "PBEsol": -0.17, "RPBE": -0.15}], "agreement": {"margin": 0.05, "PBEsol against r²SCAN": {"on_each_member's_sign": {"agree": 23, "disagree": 0, "too_close_to_tell": 1}, "on_each_pair's_order": {"agree": 214, "disagree": 3, "too_close_to_tell": 59}, "mean_difference": -0.0233, "mean_absolute_difference_as_percent_of_the_mean_size": 7.9, "mean_absolute_difference_in_changes_between_members_as_percent_of_their_mean_size": 12.2}, "RPBE against r²SCAN": {"on_each_member's_sign": {"agree": 23, "disagree": 0, "too_close_to_tell": 1}, "on_each_pair's_order": {"agree": 220, "disagree": 0, "too_close_to_tell": 56}, "mean_difference": 0.0488, "mean_absolute_difference_as_percent_of_the_mean_size": 10.1, "mean_absolute_difference_in_changes_between_members_as_percent_of_their_mean_size": 11.2}}}, {"quantity": "activation energy in the easiest direction less the perfect crystal's, in eV", "methods_and_checks": [{"for": ["H", "B", "C", "N", "O", "F", "Mg", "Al", "Si", "P", "S", "Cl", "Ti", "Ni", "Cu", "Zn", "Mo", "Ru", "Rh's own atoms", "Ag", "Sn", "Ta", "W"], "about": "r²SCAN forms and saddles in the DFT code, from a learned potential's search, with the other methods as single points on those structures, scaled to their own lattices. They're at 0 K, with one defect in a small periodic cell. Each activation energy counts from the lowest state in its own cell, so a boundary that binds the mover can have a higher one than the crystal and still carry more. H, B, C, N and O were made to travel only as interstitials. This sort missed its lab check, of activation energies in metals. Differences between guests in one metal were off by 0.41 eV, or 148% of their measured size. Differences between metals' self-diffusion were off by 0.50 eV, or 54% of their measured size. Most guests' measurements are of the triple product, which includes segregation, and were compared with the route's top over the guest in the perfect crystal. The median of three of our higher-energy boundaries stood for a polycrystal. Each was taken in its easiest direction, though a real polycrystal needs the harder ones too."}, {"for": ["Mn", "Co"], "about": "r²SCAN forms and saddles in the DFT code, from a learned potential's search, with the other methods as single points on those structures, scaled to their own lattices. They're at 0 K, with one defect in a small periodic cell. Each activation energy counts from the lowest state in its own cell, so a boundary that binds the mover can have a higher one than the crystal and still carry more. H, B, C, N and O were made to travel only as interstitials. This sort missed its lab check, of activation energies in metals. Differences between guests in one metal were off by 0.41 eV, or 148% of their measured size. Differences between metals' self-diffusion were off by 0.50 eV, or 54% of their measured size. Most guests' measurements are of the triple product, which includes segregation, and were compared with the route's top over the guest in the perfect crystal. The median of three of our higher-energy boundaries stood for a polycrystal. Each was taken in its easiest direction, though a real polycrystal needs the harder ones too."}], "members": [{"member": "H", "r²SCAN": -0.27, "PBEsol": -0.38, "RPBE": -0.29}, {"member": "B", "r²SCAN": -1.79, "PBEsol": -1.87, "RPBE": -1.7}, {"member": "C", "r²SCAN": -1.14, "PBEsol": -1.38, "RPBE": -1.08}, {"member": "N", "r²SCAN": -0.56, "PBEsol": -0.75, "RPBE": -0.51}, {"member": "O", "r²SCAN": -1.34, "PBEsol": -1.3, "RPBE": -1.16}, {"member": "F", "r²SCAN": -1.93, "PBEsol": -1.98, "RPBE": -1.76}, {"member": "Mg", "r²SCAN": -1.55, "PBEsol": -1.78, "RPBE": -1.49}, {"member": "Al", "r²SCAN": -1.78, "PBEsol": -2.02, "RPBE": -1.67}, {"member": "Si", "r²SCAN": -1.99, "PBEsol": -2.22, "RPBE": -1.85}, {"member": "P", "r²SCAN": -1.31, "PBEsol": -1.71, "RPBE": -1.21}, {"member": "S", "r²SCAN": -1.42, "PBEsol": -1.74, "RPBE": -1.41}, {"member": "Cl", "r²SCAN": -1.5, "PBEsol": -2.05, "RPBE": -1.45}, {"member": "Ti", "r²SCAN": -1.45, "PBEsol": -1.7, "RPBE": -1.41}, {"member": "Mn", "r²SCAN": -1.48, "PBEsol": -1.98, "RPBE": -1.54}, {"member": "Co", "r²SCAN": -1.68, "PBEsol": -1.85, "RPBE": -1.54}, {"member": "Ni", "r²SCAN": -1.73, "PBEsol": -1.88, "RPBE": -1.55}, {"member": "Cu", "r²SCAN": -1.57, "PBEsol": -1.81, "RPBE": -1.44}, {"member": "Zn", "r²SCAN": -1.54, "PBEsol": -1.76, "RPBE": -1.38}, {"member": "Mo", "r²SCAN": -1.43, "PBEsol": -1.57, "RPBE": -1.38}, {"member": "Ru", "note": "For Ru in place of Rh, with one Rh vacancy, in the perfect crystal: the final single point at its highest point in any direction is magnetic, which lowers it by 0.15 eV in r²SCAN, and it wasn't relaxed in that state.", "r²SCAN": -1.47, "PBEsol": -1.81, "RPBE": -1.5}, {"member": "Rh's own atoms", "r²SCAN": -1.51, "PBEsol": -1.72, "RPBE": -1.45}, {"member": "Ag", "r²SCAN": -1.28, "PBEsol": -1.47, "RPBE": -1.22}, {"member": "Sn", "r²SCAN": -1.38, "PBEsol": -1.57, "RPBE": -1.33}, {"member": "Ta", "r²SCAN": -1.06, "PBEsol": -1.32, "RPBE": -1.0}, {"member": "W", "r²SCAN": -1.62, "PBEsol": -1.73, "RPBE": -1.54}], "agreement": {"margin": 0.05, "PBEsol against r²SCAN": {"on_each_member's_sign": {"agree": 25, "disagree": 0}, "on_each_pair's_order": {"agree": 225, "disagree": 18, "too_close_to_tell": 57}, "mean_difference": -0.223, "mean_absolute_difference_as_percent_of_the_mean_size": 15.8, "mean_absolute_difference_in_changes_between_members_as_percent_of_their_mean_size": 36.2}, "RPBE against r²SCAN": {"on_each_member's_sign": {"agree": 25, "disagree": 0}, "on_each_pair's_order": {"agree": 241, "disagree": 5, "too_close_to_tell": 54}, "mean_difference": 0.0768, "mean_absolute_difference_as_percent_of_the_mean_size": 6.0, "mean_absolute_difference_in_changes_between_members_as_percent_of_their_mean_size": 18.7}}}, {"quantity": "activation energy of that mover's dilute flux in the easiest direction less the perfect crystal's, in eV (with the segregation energy counted)", "methods_and_checks": [{"for": ["H", "B", "C", "N", "O", "F", "Mg", "Al", "Si", "P", "S", "Cl", "Ti", "Ni", "Cu", "Zn", "Mo", "Ru", "Ag", "Sn", "Ta", "W"], "about": "r²SCAN forms and saddles in the DFT code, from a learned potential's search, with the other methods as single points on those structures, scaled to their own lattices. They're at 0 K, with one defect in a small periodic cell. Each activation energy counts from the lowest state in its own cell, so a boundary that binds the mover can have a higher one than the crystal and still carry more. H, B, C, N and O were made to travel only as interstitials. This sort missed its lab check, of activation energies in metals. Differences between guests in one metal were off by 0.41 eV, or 148% of their measured size. Differences between metals' self-diffusion were off by 0.50 eV, or 54% of their measured size. Most guests' measurements are of the triple product, which includes segregation, and were compared with the route's top over the guest in the perfect crystal. The median of three of our higher-energy boundaries stood for a polycrystal. Each was taken in its easiest direction, though a real polycrystal needs the harder ones too."}, {"for": ["Mn", "Co"], "about": "r²SCAN forms and saddles in the DFT code, from a learned potential's search, with the other methods as single points on those structures, scaled to their own lattices. They're at 0 K, with one defect in a small periodic cell. Each activation energy counts from the lowest state in its own cell, so a boundary that binds the mover can have a higher one than the crystal and still carry more. H, B, C, N and O were made to travel only as interstitials. This sort missed its lab check, of activation energies in metals. Differences between guests in one metal were off by 0.41 eV, or 148% of their measured size. Differences between metals' self-diffusion were off by 0.50 eV, or 54% of their measured size. Most guests' measurements are of the triple product, which includes segregation, and were compared with the route's top over the guest in the perfect crystal. The median of three of our higher-energy boundaries stood for a polycrystal. Each was taken in its easiest direction, though a real polycrystal needs the harder ones too."}], "members": [{"member": "H", "r²SCAN": -0.61, "PBEsol": -0.72, "RPBE": -0.56}, {"member": "B", "r²SCAN": -2.87, "PBEsol": -3.14, "RPBE": -2.62}, {"member": "C", "r²SCAN": -1.78, "PBEsol": -2.03, "RPBE": -1.57}, {"member": "N", "r²SCAN": -1.65, "PBEsol": -1.84, "RPBE": -1.45}, {"member": "O", "r²SCAN": -2.32, "PBEsol": -2.54, "RPBE": -2.12}, {"member": "F", "r²SCAN": -3.16, "PBEsol": -3.25, "RPBE": -2.9}, {"member": "Mg", "r²SCAN": -1.72, "PBEsol": -1.95, "RPBE": -1.64}, {"member": "Al", "r²SCAN": -1.87, "PBEsol": -2.11, "RPBE": -1.74}, {"member": "Si", "r²SCAN": -2.54, "PBEsol": -2.78, "RPBE": -2.4}, {"member": "P", "r²SCAN": -3.06, "PBEsol": -3.35, "RPBE": -2.89}, {"member": "S", "r²SCAN": -3.06, "PBEsol": -3.43, "RPBE": -2.89}, {"member": "Cl", "r²SCAN": -2.72, "PBEsol": -3.25, "RPBE": -2.56}, {"member": "Ti", "r²SCAN": -1.63, "PBEsol": -1.88, "RPBE": -1.57}, {"member": "Mn", "r²SCAN": -1.59, "PBEsol": -2.04, "RPBE": -1.61}, {"member": "Co", "r²SCAN": -1.77, "PBEsol": -2.03, "RPBE": -1.65}, {"member": "Ni", "r²SCAN": -1.83, "PBEsol": -2.06, "RPBE": -1.68}, {"member": "Cu", "r²SCAN": -1.7, "PBEsol": -1.94, "RPBE": -1.55}, {"member": "Zn", "r²SCAN": -1.64, "PBEsol": -1.88, "RPBE": -1.49}, {"member": "Mo", "r²SCAN": -1.6, "PBEsol": -1.74, "RPBE": -1.53}, {"member": "Ru", "note": "For Ru in place of Rh, with one Rh vacancy, in the perfect crystal: the final single point at its highest point in any direction is magnetic, which lowers it by 0.15 eV in r²SCAN, and it wasn't relaxed in that state.", "r²SCAN": -1.52, "PBEsol": -1.86, "RPBE": -1.54}, {"member": "Ag", "r²SCAN": -1.62, "PBEsol": -1.81, "RPBE": -1.54}, {"member": "Sn", "r²SCAN": -1.63, "PBEsol": -1.86, "RPBE": -1.57}, {"member": "Ta", "r²SCAN": -1.27, "PBEsol": -1.54, "RPBE": -1.19}, {"member": "W", "r²SCAN": -1.78, "PBEsol": -1.91, "RPBE": -1.69}], "agreement": {"margin": 0.05, "PBEsol against r²SCAN": {"on_each_member's_sign": {"agree": 24, "disagree": 0}, "on_each_pair's_order": {"agree": 222, "disagree": 8, "too_close_to_tell": 46}, "mean_difference": -0.25, "mean_absolute_difference_as_percent_of_the_mean_size": 12.8, "mean_absolute_difference_in_changes_between_members_as_percent_of_their_mean_size": 15.3}, "RPBE against r²SCAN": {"on_each_member's_sign": {"agree": 24, "disagree": 0}, "on_each_pair's_order": {"agree": 217, "disagree": 4, "too_close_to_tell": 55}, "mean_difference": 0.125, "mean_absolute_difference_as_percent_of_the_mean_size": 6.5, "mean_absolute_difference_in_changes_between_members_as_percent_of_their_mean_size": 12.5}}}]}